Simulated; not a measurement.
{"formula": "Y2Pd4CuSb3", "space_group": "P-4m2", "property": "Bader charges", "method": {"name": "r²SCAN, with Bader's analysis of the density", "program": "our DFT code", "known_error": "In our tests on over 100 crystals, our DFT code's and VASP's mean charges of an element differed by 0.01 e in the median, and by about 0.3 e at most, in perchlorates, where our DFT code's match a calculation with all the electrons."}, "notes": ["Sites are numbered by element in the order of the structure's list, and are given only where an element's atoms differ by 0.05 e or more.", "A Bader charge is not an oxidation state: in a salt it's usually smaller, and in an alloy it also counts how the atoms share the space.", "Our own script averages the atoms' charges, and gives any maximum of the density on a bond between two like atoms of a non-metal or metalloid to those atoms.", "Electrons between the atoms, as in an electride, count as an atom's unless the density has a maximum there.", "The values leave out spin–orbit coupling."], "structure": {"cell": {"a": 4.333, "c": 10.915}, "sites": [["Y", "2g", 0, 0.5, 0.2519], ["Pd", "1a", 0, 0, 0], ["Pd", "1b", 0.5, 0.5, 0], ["Pd", "2g", 0, 0.5, 0.6286], ["Cu", "1c", 0.5, 0.5, 0.5], ["Sb", "1d", 0, 0, 0.5], ["Sb", "2g", 0, 0.5, 0.86]], "relaxed_in": "r²SCAN", "starting_structure": "a guess, made by putting other elements into a known structure and scaling its cell"}, "values": {"mean_charges_e": {"Y": 1.78, "Pd": -0.77, "Cu": 0.0, "Sb": -0.17}, "charges_of_unlike_sites_e": {"Pd1": -0.57, "Pd2": -0.56, "Pd3": -0.97, "Sb1": -0.03, "Sb2": -0.23}, "mean_basin_volumes_Å3": {"Y": 17.1, "Pd": 21.0, "Cu": 15.1, "Sb": 23.9}}, "ground_state": {"method": "r²SCAN", "program": "our DFT code", "energy_above_hull_meV_per_atom": 124, "magnetic_order": "none"}, "run_times": {"this_property": ["Our DFT code, r²SCAN single point with Bader charges (10 atoms, 432 k-points): 45 s on 4 vCPUs (AMD EPYC)."]}}